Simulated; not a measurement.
{"formula": "La5Pd6In11", "space_group": "Cmmm", "property": "orbital make-up of the electronic states", "method": {"name": "r²SCAN, with Löwdin's projections of the states", "program": "our DFT code", "known_error": "In our tests on 61 crystals, our DFT code and VASP agreed within 0.05 eV on a centre and 1 point on a share nine times in ten, but another choice of orbitals often changes a share by 10 to 60% of itself, and typically moves a centre by 0.1 eV, or by 0.3 for an early metal's d and 0.7 for a metal's p."}, "notes": ["Our DFT code projects the states on free atoms' orbitals, made orthogonal by Löwdin's method, and our own script averages over energy, so counts and shares are approximate.", "A shell's centre is the mean energy of the middle 80% of its filled states, over all its element's atoms, and its marks are the means around their 10% and 90% points. Its count includes its share of the bonds, so a formally empty shell has one too.", "Energies are from the Fermi level, and states are counted down to −12 eV, or −17 for La 5d, In 5s and In 5p. A shell may have gaps between its marks, so its centre is a mean and needn't be a level. Weight in a distant band can pull a mark far out, and the centre too.", "Densities of states are of both spins, and are converged to about 5%, except beside narrow peaks and in dips. Those at the Fermi level are averaged over about 0.1 eV, so beside a steep edge they take in its tail.", "The rest of the states lies in shells that aren't named, such as most elements' outer s, or in no orbital, as between the atoms. Most metals' empty p shells aren't projected on, so their neighbours' counts and shares take in part of that weight.", "The d shell of La is wide enough to take in part of the neighbours' states, so its weight in the filled states and at the Fermi level can be too high.", "The f shell of La is empty in the free atom, so its count is mixed in from other states, and its weight in the filled states and at the Fermi level depends much on the projection.", "These states are calculated without spin–orbit coupling, which would split In 5p."], "structure": {"cell": {"a": 15.041, "b": 15.092, "c": 4.575}, "sites": [["La", "2a", 0, 0, 0], ["La", "8q", 0.1388, 0.3279, 0.5], ["Pd", "4i", 0, 0.4033, 0], ["Pd", "8q", 0.0907, 0.1388, 0.5], ["In", "2c", 0.5, 0, 0.5], ["In", "4g", 0.3359, 0, 0], ["In", "4h", 0.2026, 0, 0.5], ["In", "4i", 0, 0.2216, 0], ["In", "8p", 0.1955, 0.1559, 0]], "relaxed_in": "r²SCAN", "starting_structure": "a guess, made by putting other elements into another crystal's structure, and relaxing or resizing it with learned potentials"}, "values": {"filled_shells": {"La 5d": {"electrons_per_atom": 2.1, "centre_eV": -2.43, "lower_mark_eV": -6.1, "upper_mark_eV": -0.4}, "La 4f": {"electrons_per_atom": 0.2, "centre_eV": -1.78, "lower_mark_eV": -4.2, "upper_mark_eV": -0.3}, "Pd 4d": {"electrons_per_atom": 9.3, "centre_eV": -3.36, "lower_mark_eV": -4.4, "upper_mark_eV": -2.3}, "In 5s": {"electrons_per_atom": 1.1, "centre_eV": -5.81, "lower_mark_eV": -8.1, "upper_mark_eV": -2.0}, "In 5p": {"electrons_per_atom": 2.0, "centre_eV": -2.74, "lower_mark_eV": -6.5, "upper_mark_eV": -0.6}}, "states_at_the_fermi_level_per_eV_per_atom": 0.34, "mean_states_per_eV_per_atom_in_ranges_from_the_fermi_level": {"−1.5 to 0 eV": 0.5, "−0.3 to 0 eV": 0.4, "0 to 0.3 eV": 0.35, "0 to 1.5 eV": 0.61}, "shares_at_the_fermi_level_percent": {"In 5p": 38, "La 5d": 32, "Pd 4d": 11, "In 5s": 6, "La 4f": 4, "the rest": 9}, "states_at_the_fermi_level_per_eV_per_atom_of_its_element": {"La 5d": 0.48, "La 4f": 0.06, "Pd 4d": 0.14, "In 5s": 0.041, "In 5p": 0.26}}, "ground_state": {"method": "r²SCAN", "program": "our DFT code", "energy_above_hull_meV_per_atom": 0, "magnetic_order": "none"}, "notes_on_the_results": {"notes": ["Within 1.5 eV of the Fermi level the density of states, per eV and atom and averaged over about 0.1 eV, is highest (1.30) at the upper end of that range. Within 1.5 eV of the Fermi level it is lowest (0.32) at +0.05 eV."]}, "run_times": {"this_property": ["Our DFT code, r²SCAN single point with density of states (22 atoms, 128 k-points, 686-point k-mesh for the density of states): 3.3 min on 16 vCPUs (Intel Xeon)."]}}